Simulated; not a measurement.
{"formula": "SrHf4(AsO4)6", "space_group": "R-3", "property": "surface energy and band edges", "of": {"face": "(0 1 -1 2)", "terminations": ["SrO2, with O at 0.13 Å beneath it as cut", "O, with O at 0.89 Å and O at 1.13 Å beneath it as cut"]}, "method": {"name": "r²SCAN on a slab", "program": "dft"}, "notes": ["The cut parts a slightly buckled plane of atoms, and a face that ends in the whole plane can have very different values.", "The cut breaks 3.5 Hf–O (2.04 to 2.12 Å), 2.4 Sr–O (2.60 Å) and 1.2 As–O (1.69 Å) bonds per nm², for the two new faces together.", "The slab's two sides differ, so its energy and stress are their means, and any pair of numbers is in the order of the terminations.", "The slab is bare and stoichiometric. A learned potential (PET-OMat) chose its cut.", "The values leave out spin–orbit coupling.", "The remaining notes are on the crystal's structure and ground state.", "The gap in r²SCAN is typically 20 to 30% too narrow, by our tests."], "caution": "Some of these results are doubtful; see the notes after them.", "structure": {"cell": {"a": 8.931, "c": 23.975}, "sites": [["Sr", "3a", 0, 0, 0], ["Hf", "6c", 0, 0, 0.1466], ["Hf", "6c", 0, 0, 0.3553], ["As", "18f", 0.0058, 0.2863, 0.748], ["O", "18f", 0.0044, 0.8119, 0.1914], ["O", "18f", 0.0148, 0.182, 0.0866], ["O", "18f", 0.0746, 0.2184, 0.4012], ["O", "18f", 0.0819, 0.2162, 0.6963]], "relaxed_in": "r²SCAN", "starting_structure": "a guess, made by putting other elements into another crystal's structure, and relaxing or resizing it with learned potentials", "slab": {"atoms": 105, "thickness_A": 19.5, "surface_cell": {"a": 8.93, "b": 9.51, "gamma": 90.0}}}, "values": {"mean_surface_energy_J_per_m2": null, "ionisation_energy_eV": null, "electron_affinity_eV": null}, "ground_state": {"method": "r²SCAN", "program": "dft", "energy_above_hull_meV_per_atom": 0, "magnetic_order": "none"}, "notes_on_the_results": {"notes": ["As cut, the slab has an electric field inside, from a polar cut or from charge that passes between its sides, and it wasn't relaxed. Another termination of this face needn't have one. Such a field tilts a slab's levels, and makes its energy depend on its thickness. So its figures are unreliable, and none is given as a value."], "on_the_method": {"known_error": "None applies, since it gives no value."}}, "run_times": {"this_property": ["The learned potential PET-OMat, first guess at the structure, which DFT may not use (35 atoms): 10 s on 4 vCPUs (AMD EPYC).", "The learned potential PET-OMat, screening and relaxations of candidate slabs, 4 runs: from 98 s (at most 128 atoms, 1 face) to 18 min (at most 128 atoms, 9 faces) on 16 vCPUs (AMD EPYC), summing to 34 min.", "r²SCAN relaxation in a fixed cell, 6 runs (4 k-points, cell with vacuum): from 20 s (70 atoms, 6 steps) to 4.2 min (175 atoms, 7 steps) on 16 vCPUs, summing to 11 min.", "r²SCAN single point, 17 runs: from 10 s (35 atoms, 36 k-points) to 17 min (105 atoms, 42 k-points, cell with vacuum) on 16 vCPUs, summing to 49 min.", "r²SCAN single point with band energies, 3 runs (cell with vacuum): from 79 s (105 atoms, 9 k-points, bands at 8 k-points) to 4.3 min (105 atoms, 9 k-points, bands at 17 k-points) on 16 vCPUs, summing to 9.8 min.", "r²SCAN single point with band energies (35 atoms, 16 k-points, bands at 1 k-point): 11 s on 4 vCPUs (Intel Xeon).", "HSE06 single point with band energies (35 atoms, 16 k-points, bands at 2 k-points): 77 s on 16 vCPUs (Intel Xeon).", "HSE06 single point, 3 runs (cell with vacuum): from 2.5 min to 3.7 min (both of those: 70 atoms, 4 k-points) on 16 vCPUs (Intel Xeon), summing to 9.5 min.", "Together these used 30 vCPU-hours.", "These runs were for 5 cuts of its faces together."]}}